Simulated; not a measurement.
{"series": "Vacancies, alone or with a guest, diffusing along the coincidence interface of tetragonal MoSi2(110) with two sheets of graphene", "what_changes": "the moving element", "about": "These values are gathered from the members' own records, and the series may have further members that aren't given here. A pair of members is compared in the methods that have both. The methods disagree on it if two put it in opposite orders, each by more than any stated margin, and it's otherwise too close to tell if one is within that margin. Signs are counted likewise. A percentage is null where the mean size is within the margin. Agreement between methods doesn't show that they're right.", "quantities": [{"quantity": "migration barrier in the easiest direction, in eV", "methods_and_checks": ["r²SCAN+rVV10 forms and saddles in the DFT code, from a learned potential's search, with the other methods as single points on those structures, scaled to their own lattices. They're at 0 K, with one defect in a small periodic cell. Each migration barrier counts from the lowest state in its own cell, so an interface that binds the mover can have a higher one than the crystal and still carry more. A migration barrier leaves out the cost of forming the defect. Antisites weren't sought beside a guest, while one of the host's own defects stands for any small group that was found with that atom less or more. Guests weren't tried inside the liner or cap. This sort missed its lab check, of activation energies along wires' interfaces. Differences between liners or caps were off by 0.39 eV, or 128% of their measured size. Real liners and caps are often amorphous, and ours are crystals."], "members": [{"member": "the Si vacancy", "r²SCAN+rVV10": 0.58, "rev-vdW-DF2": 0.44, "RPBE+D4": 0.6}, {"member": "S in place of Si, with one Si vacancy", "r²SCAN+rVV10": 1.03, "rev-vdW-DF2": 0.87, "RPBE+D4": 0.82}, {"member": "the Mo vacancy", "r²SCAN+rVV10": 2.66, "rev-vdW-DF2": 2.3, "RPBE+D4": 2.63}], "agreement": {"margin": 0.05, "all methods": {"on_each_member's_sign": {"agree": 3, "disagree": 0}, "on_each_pair's_order": {"agree": 3, "disagree": 0}}, "rev-vdW-DF2 against r²SCAN+rVV10": {"on_each_member's_sign": {"agree": 3, "disagree": 0}, "on_each_pair's_order": {"agree": 3, "disagree": 0}, "mean_difference": -0.22, "mean_absolute_difference_as_percent_of_the_mean_size": 15.5, "mean_absolute_difference_in_changes_between_members_as_percent_of_their_mean_size": 10.6}, "RPBE+D4 against r²SCAN+rVV10": {"on_each_member's_sign": {"agree": 3, "disagree": 0}, "on_each_pair's_order": {"agree": 3, "disagree": 0}, "mean_difference": -0.0733, "mean_absolute_difference_as_percent_of_the_mean_size": 6.1, "mean_absolute_difference_in_changes_between_members_as_percent_of_their_mean_size": 11.1}}}, {"quantity": "segregation energy of the lowest state, in eV (negative where it's bound)", "methods_and_checks": ["r²SCAN+rVV10 forms and saddles in the DFT code, from a learned potential's search, with the other methods as single points on those structures, scaled to their own lattices. They're at 0 K, with one defect in a small periodic cell. Each migration barrier counts from the lowest state in its own cell, so an interface that binds the mover can have a higher one than the crystal and still carry more. A migration barrier leaves out the cost of forming the defect. Antisites weren't sought beside a guest, while one of the host's own defects stands for any small group that was found with that atom less or more. Guests weren't tried inside the liner or cap. This sort missed its lab check, of activation energies along wires' interfaces. Differences between liners or caps were off by 0.39 eV, or 128% of their measured size. Real liners and caps are often amorphous, and ours are crystals. The perfect crystal's energy, from which a segregation energy counts, is corrected to a cell of 432 sites, by a method's own change there, or else by that of r²SCAN (or RPBE, for RPBE+D4). In MoSi2 and WSi2 a defect's energy can converge slowly with the cell's size. So a weak binding's sign may differ at a lower coverage. "], "members": [{"member": "the Si vacancy", "r²SCAN+rVV10": -1.22, "rev-vdW-DF2": -1.0, "RPBE+D4": -1.7}, {"member": "S in place of Si, with one Si vacancy", "r²SCAN+rVV10": -1.98, "rev-vdW-DF2": -1.91, "RPBE+D4": -2.28}, {"member": "the Mo vacancy", "note": "For the Mo vacancy, in the perfect crystal: in RPBE+D4, the program warns that its dispersion energy at its highest point in any direction may not compare with other structures'.", "r²SCAN+rVV10": -2.22, "rev-vdW-DF2": -2.04, "RPBE+D4": -2.2}], "agreement": {"margin": 0.05, "all methods": {"on_each_member's_sign": {"agree": 3, "disagree": 0}, "on_each_pair's_order": {"agree": 2, "disagree": 1}}, "rev-vdW-DF2 against r²SCAN+rVV10": {"on_each_member's_sign": {"agree": 3, "disagree": 0}, "on_each_pair's_order": {"agree": 3, "disagree": 0}, "mean_difference": 0.157, "mean_absolute_difference_as_percent_of_the_mean_size": 8.7, "mean_absolute_difference_in_changes_between_members_as_percent_of_their_mean_size": 15.0}, "RPBE+D4 against r²SCAN+rVV10": {"on_each_member's_sign": {"agree": 3, "disagree": 0}, "on_each_pair's_order": {"agree": 2, "disagree": 1}, "mean_difference": -0.253, "mean_absolute_difference_as_percent_of_the_mean_size": 14.8, "mean_absolute_difference_in_changes_between_members_as_percent_of_their_mean_size": 50.0}}}, {"quantity": "migration barrier in the easiest direction less the perfect crystal's, in eV", "methods_and_checks": ["r²SCAN+rVV10 forms and saddles in the DFT code, from a learned potential's search, with the other methods as single points on those structures, scaled to their own lattices. They're at 0 K, with one defect in a small periodic cell. Each migration barrier counts from the lowest state in its own cell, so an interface that binds the mover can have a higher one than the crystal and still carry more. A migration barrier leaves out the cost of forming the defect. Antisites weren't sought beside a guest, while one of the host's own defects stands for any small group that was found with that atom less or more. Guests weren't tried inside the liner or cap. This sort missed its lab check, of activation energies along wires' interfaces. Differences between liners or caps were off by 0.39 eV, or 128% of their measured size. Real liners and caps are often amorphous, and ours are crystals."], "members": [{"member": "the Si vacancy", "r²SCAN+rVV10": -0.01, "rev-vdW-DF2": -0.07, "RPBE+D4": -0.03}, {"member": "S in place of Si, with one Si vacancy", "r²SCAN+rVV10": -0.15, "rev-vdW-DF2": -0.21, "RPBE+D4": -0.41}, {"member": "the Mo vacancy", "note": "For the Mo vacancy, in the perfect crystal: in RPBE+D4, the program warns that its dispersion energy at its highest point in any direction may not compare with other structures'.", "r²SCAN+rVV10": -3.29, "rev-vdW-DF2": -3.11, "RPBE+D4": -2.98}], "agreement": {"margin": 0.05, "all methods": {"on_each_member's_sign": {"agree": 2, "disagree": 0, "too_close_to_tell": 1}, "on_each_pair's_order": {"agree": 3, "disagree": 0}}, "rev-vdW-DF2 against r²SCAN+rVV10": {"on_each_member's_sign": {"agree": 2, "disagree": 0, "too_close_to_tell": 1}, "on_each_pair's_order": {"agree": 3, "disagree": 0}, "mean_difference": 0.02, "mean_absolute_difference_as_percent_of_the_mean_size": 8.7, "mean_absolute_difference_in_changes_between_members_as_percent_of_their_mean_size": 7.3}, "RPBE+D4 against r²SCAN+rVV10": {"on_each_member's_sign": {"agree": 2, "disagree": 0, "too_close_to_tell": 1}, "on_each_pair's_order": {"agree": 3, "disagree": 0}, "mean_difference": 0.01, "mean_absolute_difference_as_percent_of_the_mean_size": 17.1, "mean_absolute_difference_in_changes_between_members_as_percent_of_their_mean_size": 17.4}}}, {"quantity": "activation energy of that mover's dilute flux in the easiest direction less the perfect crystal's, in eV (with the segregation energy counted)", "methods_and_checks": ["r²SCAN+rVV10 forms and saddles in the DFT code, from a learned potential's search, with the other methods as single points on those structures, scaled to their own lattices. They're at 0 K, with one defect in a small periodic cell. Each migration barrier counts from the lowest state in its own cell, so an interface that binds the mover can have a higher one than the crystal and still carry more. A migration barrier leaves out the cost of forming the defect. Antisites weren't sought beside a guest, while one of the host's own defects stands for any small group that was found with that atom less or more. Guests weren't tried inside the liner or cap. This sort missed its lab check, of activation energies along wires' interfaces. Differences between liners or caps were off by 0.39 eV, or 128% of their measured size. Real liners and caps are often amorphous, and ours are crystals. The perfect crystal's energy, from which a segregation energy counts, is corrected to a cell of 432 sites, by a method's own change there, or else by that of r²SCAN (or RPBE, for RPBE+D4). In MoSi2 and WSi2 a defect's energy can converge slowly with the cell's size. So a weak binding's sign may differ at a lower coverage. "], "members": [{"member": "the Si vacancy", "r²SCAN+rVV10": -1.23, "rev-vdW-DF2": -1.07, "RPBE+D4": -1.73}, {"member": "S in place of Si, with one Si vacancy", "r²SCAN+rVV10": -2.13, "rev-vdW-DF2": -2.12, "RPBE+D4": -2.69}, {"member": "the Mo vacancy", "note": "For the Mo vacancy, in the perfect crystal: in RPBE+D4, the program warns that its dispersion energy at its highest point in any direction may not compare with other structures'.", "r²SCAN+rVV10": -5.5, "rev-vdW-DF2": -5.15, "RPBE+D4": -5.18}], "agreement": {"margin": 0.05, "all methods": {"on_each_member's_sign": {"agree": 3, "disagree": 0}, "on_each_pair's_order": {"agree": 3, "disagree": 0}}, "rev-vdW-DF2 against r²SCAN+rVV10": {"on_each_member's_sign": {"agree": 3, "disagree": 0}, "on_each_pair's_order": {"agree": 3, "disagree": 0}, "mean_difference": 0.173, "mean_absolute_difference_as_percent_of_the_mean_size": 5.9, "mean_absolute_difference_in_changes_between_members_as_percent_of_their_mean_size": 8.0}, "RPBE+D4 against r²SCAN+rVV10": {"on_each_member's_sign": {"agree": 3, "disagree": 0}, "on_each_pair's_order": {"agree": 3, "disagree": 0}, "mean_difference": -0.247, "mean_absolute_difference_as_percent_of_the_mean_size": 15.6, "mean_absolute_difference_in_changes_between_members_as_percent_of_their_mean_size": 20.6}}}]}